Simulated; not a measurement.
{"material": "I-42d CuBSe₂(101) on I4₁/amd In₂S₃(001)", "family": "junctions of semiconductors and insulators", "design": {"substrate": "In2S3", "film": "CuBSe2", "fit": 1}, "method": "One abrupt interface between two stoichiometric slabs in vacuum, at 0 K, with the film strained to the substrate. Indices are on the axes of each space group's standard setting. Each crystal was relaxed beforehand in r²SCAN+rVV10 in VASP. The learned potential PET-MAD ranked its faces and endings, and with D3 chose the arrangement, and but for magnetic metals and some other magnets set the film's thinning and inner displacements and each slab's far face, which DFT holds as they are. r²SCAN+rVV10 in our DFT code (PAW, 480 eV, dipole correction) relaxed up to 6 Å on each side of the interface, and the same atoms of each slab alone, for up to three pairs of endings. The values are those of the pair with the highest work of separation less the cost of its two cuts, which is the potential's less what the bare slabs gain in DFT. Band edges are those of the unstrained bulk crystals in HSE06, plus any spin–orbit shift from r²SCAN in VASP, lined up by the atoms' potentials in each slab's middle, and followed to the interface along any field there.", "check_against_measurements": {"summary": "The valence offsets were compared with published measurements on 103 pairs, whatever face was measured, and the conduction offsets on 40, many of them derived from measured gaps. They were 0.91 and 0.93 eV off (root mean square). Half of the valence offsets were within 0.38 eV, but 19 missed by over 1 eV, and the worst by 3.9 eV. Sorted afterwards, those with a face that is said to be made neutral by a partly filled plane, or with a warning of a field, did no better than predicting no change, and those with a gap of over 6 eV were about 1.2 eV off. The work and the dipole are unchecked. About a fifth of the library was added after this comparison: most of its magnets, ordered alloys and semimetals, every crystal of over 24 atoms, and those with Pr, Nd or a noble gas.", "properties": {"valence offset": {"bar": "missed, with a mean error in a change of 0.92 eV, against a bar of 0.35 and 1.76 for predicting no change", "least_change_taken_as_resolved": "0.95 eV"}, "conduction offset": {"bar": "missed, with a mean error in a change of 0.70 eV, against a bar of 0.35 and 1.42 for predicting no change", "least_change_taken_as_resolved": "0.95 eV"}}}, "known_limit": "Our DFT code often warns that a k-mesh, which is shifted off Γ, lacks the crystal's symmetry. For 107 bulk crystals with that warning, the HSE06 gaps were within 0.1 eV of VASP's. Its effect on the slabs is untested.", "warnings": ["Only those faces of In₂S₃ that have small cells were tried, so it may have one of lower energy.", "Nothing tests how far the two crystals would react in time, or whether this interface could be grown. Other faces, endings or oxygen contents can give very different values."], "caution": "Some of these results are doubtful; see the notes after them.", "substrate": {"formula": "In2S3", "space_group": "I4_1/amd", "lattice_lengths_A": [7.643, 7.643, 32.488], "face": "(001)", "cells_in_the_ending": 1, "outer_planes_before_relaxing": "In₂S₄, In at 1.3 Å, In₂S₄ at 2.8 Å", "on_the_relaxed_bare_face": "each element's outermost atom lies at a depth of 0.0 Å for S and 0.6 Å for In", "hse06_gap_eV": 1.93, "r2scan_rvv10_gap_without_spin_orbit_coupling_eV": 1.45, "spin_orbit_coupling_included": true, "bare_ionisation_energy_eV": 6.74, "bare_electron_affinity_eV": 4.81}, "film": {"formula": "CuBSe2", "space_group": "I-42d", "lattice_lengths_A": [5.273, 5.273, 9.643], "face": "(101)", "cells_in_the_ending": 1, "outer_planes_before_relaxing": "Cu, Se at 0.6 Å, Cu at 1.2 Å, Se at 1.9 Å", "on_the_relaxed_bare_face": "each element's outermost atom lies at a depth of 0.0 Å for Se, 0.3 Å for Cu and 1.9 Å for B", "note": "The lattice lengths are the unstrained crystal's, and the bare levels the strained film's.", "hse06_gap_eV": 2.34, "r2scan_rvv10_gap_without_spin_orbit_coupling_eV": 1.66, "spin_orbit_coupling_included": true, "bare_ionisation_energy_eV": 5.25, "bare_electron_affinity_eV": 2.9}, "fit": "4 cells of CuBSe₂(101) on 2 of In₂S₃(001), with [10-1] along [1-10], in 116.8 Å² and 248 atoms; the film is strained by +2.5% and −1.7% in the plane and −0.6% along its normal", "values": {"valence_offset_eV": 1.8, "conduction_offset_eV": 2.22, "work_of_separation_J_per_m2": 0.5, "shortest_distance_across_A": 2.16, "interface_dipole_eV": 0.31, "alignment": "staggered (type II), with the lower conduction edge in In₂S₃ and the higher valence edge in CuBSe₂"}, "standard_errors": {"valence_offset_eV": 0.2, "conduction_offset_eV": 0.2, "interface_dipole_eV": 0.2}, "definitions": {"valence_offset_eV": "The film's valence edge less the substrate's.", "conduction_offset_eV": "The film's conduction edge less the substrate's.", "work_of_separation_J_per_m2": "The energy to part the interface into two relaxed slabs, with the film still strained.", "shortest_distance_across_A": "The shortest distance between an atom of the substrate and one of the film.", "interface_dipole_eV": "How far joining raises the film's levels against the substrate's, from where a common vacuum level puts them.", "standard_errors": "Rough allowances for tied endings, a field in a slab, charge in r²SCAN's bands or a semimetal's gap on the k-mesh. They aren't statistical, and leave out the method's own error."}, "search": ["the learned potential PET-MAD, with D3's dispersion, relaxed 32 placings of 2 pairs of endings, and has a work of separation of 0.51 J/m² for this one", "In₂S₃ ends, before relaxing and in one cell of its face, in In₂S₄, In at 1.3 Å, In₂S₄ at 2.8 Å", "CuBSe₂ ends, before relaxing and in one cell of its face, in Cu, Se at 0.6 Å, Cu at 1.2 Å, Se at 1.9 Å"], "other_endings": ["in the same DFT with CuBSe₂ ending in Se, B at 0.4 Å, Se at 0.9 Å, B at 1.5 Å, which ranks 0.27 J/m² behind: valence offset +0.74 eV, conduction offset +1.15 eV, dipole −0.27 eV and work of separation 0.23 J/m², with a bare ionisation energy of 5.74 eV for CuBSe₂ and Se–S nearest across (its joined cell's furthest atom, of B, moved 0.84 Å)"], "bonding": "shortest distance across 2.16 Å (Cu–S, the film's atom first); contacts within 1.17 times their covalent radii and 0.7 Å of both atoms' shortest: Cu–S 4.3 per nm² at 2.16–2.28 Å, Se–In 0.9 per nm² at 2.63 Å, Cu–In 0.9 per nm² at 2.76 Å", "structure": {"cell_A": [[7.643, 7.643, 0.0], [-7.643, 7.643, 0.0], [0.0, 0.0, 56.0]], "symbols": "S S In In S S In S S In In S S In S S In In S S S S In In S S In S S In In S S In S S In In S S S S In In S S In S S In In S S In S S In In S S S S In In S S In S S In In S S In S S In In S S S S In In S S In S S In In S S In S S In In S S S S In In S S In S S In In S S In S S In In S S Se B Se B Se Cu Se Cu Se B Se B Se Cu Se Cu Se B Se B Se Cu Se Cu Se B Se B Se Cu Se Cu Se B Se B Se Cu Se Cu Se B Se B Se Cu Se Cu Se B Se B Se Cu Se Cu Se B Se B Se Cu Se Cu Se B Se B Se Cu Se Cu Se B Se B Se Cu Se Cu Se B Se B Se Cu Se Cu Se B Se B Se Cu Se Cu Se B Se B Se Cu Se Cu Se B Se B Se Cu Se Cu Se B Se B Se Cu Se Cu Se B Se B Se Cu Se Cu", "substrate_atoms": 120, "positions_from_the_learned_potential_A": [[2.12, 3.82, 7.16], [-2.12, 11.46, 7.17], [3.82, 5.73, 7.73], [-3.83, 9.55, 7.73], [-2.07, 7.64, 7.6], [-5.58, 7.64, 7.6], [-0.0, 3.82, 8.5], [3.82, 5.84, 10.25], [-3.82, 9.45, 10.25], [-1.83, 7.64, 10.14], [-5.81, 7.64, 10.14], [0.0, 9.54, 10.15], [-0.0, 13.39, 10.15], [3.82, 3.82, 11.63], [-1.84, 7.64, 12.7], [-5.8, 7.64, 12.7], [0.0, 1.76, 12.83], [-0.0, 5.88, 12.83], [1.74, 3.82, 12.98], [-1.74, 11.46, 12.98], [-0.0, 9.72, 15.46], [-0.0, 13.21, 15.46], [2.06, 3.82, 15.6], [-2.06, 11.46, 15.6], [3.82, 5.66, 15.73], [-3.82, 9.62, 15.73], [0.0, 0.0, 16.8], [1.96, 3.82, 18.25], [-1.96, 11.46, 18.25], [3.82, 5.73, 18.28], [-3.82, 9.55, 18.28], [5.68, 7.64, 18.31], [1.96, 7.64, 18.31], [-0.0, 3.82, 19.76], [3.82, 5.8, 20.82], [-3.82, 9.48, 20.82], [-2.06, 7.64, 20.96], [-5.58, 7.64, 20.96], [0.0, 1.74, 21.1], [0.0, 5.9, 21.1], [5.9, 7.64, 23.58], [1.74, 7.64, 23.58], [-0.0, 9.7, 23.72], [-0.0, 13.23, 23.72], [1.84, 3.82, 23.85], [-1.84, 11.46, 23.85], [-3.82, 7.8, 24.9], [0.02, 1.99, 26.38], [0.04, 5.7, 26.44], [1.9, 3.79, 26.39], [-1.94, 11.41, 26.39], [3.79, 5.61, 26.48], [-3.83, 9.62, 26.63], [-7.57, 7.63, 27.83], [1.94, 3.9, 29.05], [-2.15, 11.43, 29.31], [3.88, 5.77, 29.09], [-4.02, 9.62, 29.44], [-2.12, 7.58, 29.39], [-5.69, 7.56, 29.42], [2.12, 11.47, 7.16], [-2.12, 3.82, 7.17], [-3.82, 5.73, 7.73], [3.82, 9.55, 7.73], [5.58, 7.64, 7.6], [2.06, 7.64, 7.6], [-0.0, 11.46, 8.5], [-3.82, 5.84, 10.25], [3.82, 9.45, 10.25], [5.81, 7.64, 10.14], [1.83, 7.64, 10.14], [0.0, 1.9, 10.15], [-0.0, 5.74, 10.15], [3.82, 11.46, 11.63], [5.8, 7.64, 12.7], [1.84, 7.64, 12.7], [-0.0, 9.41, 12.83], [-0.0, 13.52, 12.83], [1.74, 11.46, 12.98], [-1.74, 3.82, 12.98], [-0.0, 2.08, 15.46], [-0.0, 5.56, 15.46], [2.06, 11.46, 15.6], [-2.06, 3.82, 15.6], [-3.82, 5.66, 15.73], [3.82, 9.62, 15.73], [0.0, 7.64, 16.8], [1.96, 11.46, 18.25], [-1.96, 3.82, 18.25], [-3.82, 5.73, 18.28], [3.82, 9.55, 18.28], [-1.96, 7.64, 18.31], [-5.68, 7.64, 18.31], [-0.0, 11.46, 19.76], [-3.82, 5.8, 20.82], [3.82, 9.48, 20.82], [5.58, 7.64, 20.96], [2.06, 7.64, 20.96], [0.0, 9.38, 21.1], [0.0, 13.54, 21.1], [-1.74, 7.64, 23.58], [-5.9, 7.64, 23.58], [-0.0, 2.06, 23.72], [-0.0, 5.58, 23.72], [1.84, 11.46, 23.85], [-1.84, 3.82, 23.85], [3.83, 7.56, 24.89], [-0.06, 9.58, 26.47], [-0.07, 13.26, 26.39], [1.86, 11.46, 26.33], [-1.87, 3.86, 26.36], [-3.81, 5.71, 26.28], [3.8, 9.64, 26.25], [0.0, 7.63, 28.05], [2.08, 11.47, 28.81], [-2.1, 3.86, 28.93], [-3.94, 5.8, 28.78], [3.8, 9.57, 28.77], [5.53, 7.73, 28.93], [2.11, 7.7, 29.51], [4.93, 9.54, 48.84], [4.61, 7.79, 47.96], [2.75, 7.09, 48.15], [4.33, 10.91, 47.45], [6.05, 6.78, 47.08], [1.85, 8.38, 46.32], [-0.43, 8.48, 45.69], [5.28, 8.05, 45.2], [3.06, 7.75, 44.37], [2.92, 5.71, 43.98], [6.69, 7.21, 43.42], [2.46, 9.07, 42.86], [0.41, 8.93, 42.49], [5.83, 8.62, 41.7], [3.52, 8.61, 41.13], [3.52, 6.29, 40.55], [7.02, 7.91, 39.77], [3.06, 9.67, 39.4], [1.11, 9.27, 38.83], [0.7, 7.31, 38.26], [4.38, 9.08, 37.89], [4.07, 6.86, 37.11], [1.77, 6.84, 36.55], [3.71, 10.27, 35.91], [5.27, 6.1, 35.27], [1.31, 7.94, 34.85], [5.12, 9.38, 34.21], [4.71, 7.36, 33.75], [2.64, 7.35, 33.36], [0.07, 14.76, 32.9], [5.57, 7.03, 31.97], [2.15, 8.74, 31.51], [-0.81, 7.63, 48.84], [-1.13, 5.88, 47.96], [-2.98, 5.18, 48.15], [-1.41, 9.0, 47.45], [0.31, 4.87, 47.08], [-3.88, 6.47, 46.32], [-6.16, 6.57, 45.69], [-0.45, 6.14, 45.2], [-2.67, 5.84, 44.37], [-2.82, 3.8, 43.98], [0.96, 5.3, 43.42], [-3.27, 7.16, 42.86], [-5.32, 7.02, 42.49], [0.1, 6.71, 41.7], [-2.21, 6.7, 41.13], [-2.21, 4.38, 40.55], [1.29, 5.99, 39.77], [-2.67, 7.76, 39.4], [-4.62, 7.36, 38.83], [-5.03, 5.4, 38.26], [-1.35, 7.17, 37.89], [-1.66, 4.95, 37.11], [-3.97, 4.94, 36.51], [-2.05, 8.36, 35.92], [-0.45, 4.19, 35.23], [-4.43, 6.02, 34.77], [-0.62, 7.44, 34.28], [-1.05, 5.41, 33.69], [-3.09, 5.38, 33.27], [1.94, 5.17, 32.96], [-0.13, 5.23, 31.89], [-2.0, 6.9, 31.51], [1.11, 13.36, 48.84], [0.78, 11.61, 47.96], [-1.07, 10.91, 48.15], [0.51, 14.73, 47.45], [2.22, 10.61, 47.08], [-1.97, 12.2, 46.32], [3.39, 4.66, 45.69], [1.46, 11.87, 45.2], [-0.76, 11.57, 44.37], [-0.91, 9.53, 43.98], [2.87, 11.03, 43.42], [-1.36, 12.89, 42.86], [4.23, 5.11, 42.49], [2.01, 12.44, 41.7], [-0.3, 12.43, 41.13], [-0.3, 10.12, 40.55], [3.2, 11.73, 39.77], [-0.76, 13.5, 39.4], [4.93, 5.45, 38.83], [-3.12, 11.14, 38.26], [0.56, 12.91, 37.89], [0.25, 10.68, 37.11], [-2.06, 10.66, 36.53], [-0.1, 14.09, 35.92], [1.43, 9.97, 35.22], [-2.51, 11.74, 34.81], [1.27, 13.24, 34.19], [0.87, 11.24, 33.66], [-1.21, 11.18, 33.28], [3.81, 10.78, 32.86], [1.71, 10.97, 31.85], [-2.02, 12.44, 31.3], [3.02, 3.81, 48.84], [-4.95, 9.7, 47.96], [0.84, 1.36, 48.15], [2.42, 5.18, 47.45], [-3.51, 8.7, 47.08], [-0.06, 2.64, 46.32], [-2.34, 2.75, 45.69], [-4.27, 9.96, 45.2], [1.15, 2.02, 44.37], [-6.64, 7.62, 43.98], [-2.86, 9.12, 43.42], [0.55, 3.34, 42.86], [-1.5, 3.2, 42.49], [-3.72, 10.53, 41.7], [1.61, 2.87, 41.13], [-6.03, 8.2, 40.55], [-2.53, 9.82, 39.77], [1.15, 3.94, 39.4], [-0.8, 3.54, 38.83], [-1.21, 1.58, 38.26], [2.47, 3.35, 37.89], [-5.48, 8.77, 37.11], [-0.14, 1.1, 36.52], [1.81, 4.53, 35.9], [-4.31, 8.04, 35.2], [-0.56, 2.18, 34.76], [3.2, 3.65, 34.18], [-4.91, 9.31, 33.66], [0.71, 1.7, 33.18], [-1.78, 8.95, 32.98], [-3.87, 8.71, 32.0], [-0.11, 3.97, 29.87]], "relaxed_positions_A": [[2.12, 3.82, 7.16], [-2.12, 11.46, 7.17], [3.82, 5.73, 7.73], [-3.83, 9.55, 7.73], [-2.07, 7.64, 7.6], [-5.58, 7.64, 7.6], [-0.0, 3.82, 8.5], [3.82, 5.84, 10.25], [-3.82, 9.45, 10.25], [-1.83, 7.64, 10.14], [-5.81, 7.64, 10.14], [0.0, 9.54, 10.15], [-0.0, 13.39, 10.15], [3.82, 3.82, 11.63], [-1.84, 7.64, 12.7], [-5.8, 7.64, 12.7], [0.0, 1.76, 12.83], [0.0, 5.88, 12.83], [1.74, 3.82, 12.98], [-1.74, 11.46, 12.98], [0.0, 9.72, 15.46], [0.0, 13.21, 15.46], [2.06, 3.82, 15.6], [-2.06, 11.46, 15.6], [3.82, 5.66, 15.73], [-3.82, 9.62, 15.73], [0.0, 0.0, 16.8], [1.96, 3.82, 18.25], [-1.96, 11.46, 18.25], [3.82, 5.73, 18.28], [-3.82, 9.55, 18.28], [5.68, 7.64, 18.31], [1.96, 7.64, 18.31], [0.0, 3.82, 19.76], [3.82, 5.8, 20.82], [-3.82, 9.48, 20.82], [-2.06, 7.64, 20.96], [-5.58, 7.64, 20.96], [0.0, 1.74, 21.1], [0.0, 5.9, 21.1], [5.9, 7.64, 23.58], [1.74, 7.64, 23.58], [0.0, 9.7, 23.72], [0.0, 13.23, 23.72], [1.84, 3.82, 23.85], [-1.84, 11.46, 23.85], [-3.81, 7.83, 24.94], [0.03, 2.01, 26.37], [0.03, 5.7, 26.42], [1.92, 3.8, 26.42], [-1.96, 11.41, 26.43], [3.8, 5.61, 26.54], [-3.83, 9.62, 26.65], [-7.54, 7.63, 27.84], [1.92, 3.92, 29.07], [-2.11, 11.37, 29.28], [3.92, 5.76, 29.24], [-4.06, 9.69, 29.65], [-2.1, 7.67, 29.34], [-5.69, 7.57, 29.43], [2.12, 11.47, 7.16], [-2.12, 3.82, 7.17], [-3.82, 5.73, 7.73], [3.82, 9.55, 7.73], [5.58, 7.64, 7.6], [2.06, 7.64, 7.6], [-0.0, 11.46, 8.5], [-3.82, 5.84, 10.25], [3.82, 9.45, 10.25], [5.81, 7.64, 10.14], [1.83, 7.64, 10.14], [0.0, 1.9, 10.15], [-0.0, 5.74, 10.15], [3.82, 11.46, 11.63], [5.8, 7.64, 12.7], [1.84, 7.64, 12.7], [0.0, 9.41, 12.83], [0.0, 13.52, 12.83], [1.74, 11.46, 12.98], [-1.74, 3.82, 12.98], [0.0, 2.08, 15.46], [0.0, 5.56, 15.46], [2.06, 11.46, 15.6], [-2.06, 3.82, 15.6], [-3.82, 5.66, 15.73], [3.82, 9.62, 15.73], [0.0, 7.64, 16.8], [1.96, 11.46, 18.25], [-1.96, 3.82, 18.25], [-3.82, 5.73, 18.28], [3.82, 9.55, 18.28], [-1.96, 7.64, 18.31], [-5.68, 7.64, 18.31], [0.0, 11.46, 19.76], [-3.82, 5.8, 20.82], [3.82, 9.48, 20.82], [5.58, 7.64, 20.96], [2.06, 7.64, 20.96], [0.0, 9.38, 21.1], [0.0, 13.54, 21.1], [-1.74, 7.64, 23.58], [-5.9, 7.64, 23.58], [0.0, 2.06, 23.72], [0.0, 5.58, 23.72], [1.84, 11.46, 23.85], [-1.84, 3.82, 23.85], [3.83, 7.54, 24.95], [-0.04, 9.6, 26.43], [-0.07, 13.27, 26.37], [1.87, 11.49, 26.33], [-1.89, 3.86, 26.37], [-3.81, 5.74, 26.3], [3.79, 9.65, 26.25], [0.01, 7.64, 28.0], [2.07, 11.5, 28.81], [-2.12, 3.87, 28.94], [-3.91, 5.83, 28.84], [3.77, 9.58, 28.8], [5.5, 7.74, 28.8], [2.1, 7.69, 29.49], [4.88, 9.53, 48.82], [4.56, 7.78, 47.94], [2.71, 7.08, 48.13], [4.28, 10.9, 47.43], [6.0, 6.78, 47.07], [1.81, 8.37, 46.31], [-0.47, 8.47, 45.68], [5.24, 8.04, 45.19], [3.02, 7.74, 44.35], [2.87, 5.7, 43.97], [6.65, 7.2, 43.41], [2.42, 9.06, 42.84], [0.37, 8.92, 42.47], [5.79, 8.61, 41.69], [3.48, 8.6, 41.11], [3.48, 6.28, 40.53], [6.98, 7.9, 39.75], [3.02, 9.66, 39.39], [1.07, 9.26, 38.81], [0.66, 7.3, 38.25], [4.34, 9.07, 37.88], [4.03, 6.85, 37.09], [1.72, 6.82, 36.53], [3.67, 10.24, 35.88], [5.23, 6.09, 35.23], [1.28, 7.92, 34.83], [5.09, 9.38, 34.17], [4.68, 7.37, 33.72], [2.61, 7.35, 33.35], [0.04, 14.72, 32.83], [5.51, 7.08, 31.9], [2.0, 8.67, 31.47], [-0.85, 7.62, 48.82], [-1.17, 5.87, 47.94], [-3.02, 5.17, 48.13], [-1.45, 8.99, 47.43], [0.27, 4.86, 47.07], [-3.92, 6.46, 46.31], [-6.21, 6.56, 45.68], [-0.49, 6.13, 45.19], [-2.72, 5.83, 44.35], [-2.86, 3.79, 43.97], [0.92, 5.29, 43.41], [-3.31, 7.15, 42.84], [-5.36, 7.01, 42.47], [0.06, 6.7, 41.69], [-2.25, 6.69, 41.11], [-2.25, 4.37, 40.53], [1.25, 5.98, 39.75], [-2.72, 7.75, 39.39], [-4.66, 7.35, 38.81], [-5.07, 5.39, 38.25], [-1.39, 7.16, 37.88], [-1.7, 4.94, 37.09], [-4.01, 4.91, 36.5], [-2.08, 8.32, 35.89], [-0.5, 4.18, 35.22], [-4.44, 5.98, 34.76], [-0.65, 7.43, 34.22], [-1.11, 5.4, 33.69], [-3.13, 5.41, 33.23], [2.04, 5.15, 32.95], [-0.06, 5.09, 31.95], [-1.02, 7.02, 31.09], [1.06, 13.35, 48.82], [0.74, 11.6, 47.94], [-1.11, 10.9, 48.13], [0.46, 14.73, 47.43], [2.18, 10.6, 47.07], [-2.01, 12.19, 46.31], [3.35, 4.65, 45.68], [1.42, 11.86, 45.19], [-0.81, 11.56, 44.35], [-0.95, 9.52, 43.97], [2.83, 11.02, 43.41], [-1.4, 12.88, 42.84], [4.19, 5.1, 42.47], [1.97, 12.43, 41.69], [-0.34, 12.42, 41.11], [-0.34, 10.11, 40.53], [3.16, 11.72, 39.75], [-0.81, 13.49, 39.39], [4.89, 5.44, 38.81], [-3.16, 11.13, 38.25], [0.52, 12.9, 37.88], [0.21, 10.67, 37.09], [-2.09, 10.63, 36.51], [-0.14, 14.06, 35.89], [1.39, 9.95, 35.2], [-2.54, 11.71, 34.78], [1.25, 13.21, 34.15], [0.84, 11.21, 33.64], [-1.24, 11.17, 33.24], [3.81, 10.81, 32.85], [1.68, 10.91, 31.84], [-2.07, 12.5, 31.25], [2.97, 3.8, 48.82], [-4.99, 9.69, 47.94], [0.8, 1.35, 48.13], [2.37, 5.17, 47.43], [-3.55, 8.69, 47.07], [-0.1, 2.63, 46.31], [-2.38, 2.74, 45.68], [-4.31, 9.95, 45.19], [1.11, 2.01, 44.35], [-6.68, 7.61, 43.97], [-2.91, 9.11, 43.41], [0.51, 3.33, 42.84], [-1.54, 3.19, 42.47], [-3.76, 10.52, 41.69], [1.57, 2.86, 41.11], [-6.07, 8.19, 40.53], [-2.57, 9.81, 39.75], [1.11, 3.93, 39.39], [-0.84, 3.53, 38.81], [-1.25, 1.57, 38.25], [2.43, 3.34, 37.88], [-5.52, 8.76, 37.09], [-0.19, 1.08, 36.5], [1.78, 4.5, 35.87], [-4.34, 8.01, 35.2], [-0.61, 2.16, 34.76], [3.18, 3.61, 34.17], [-4.94, 9.27, 33.65], [0.68, 1.67, 33.19], [-1.73, 8.9, 32.83], [-3.9, 8.59, 32.03], [-0.14, 4.0, 29.84]], "largest_force_eV_per_A": 0.056}, "notes_on_the_results": {"warnings": ["In r²SCAN's narrower gaps the two crystals' bands overlap, so charge that passes between them may make the offsets too small.", "The joined cell has rearranged, moving an atom of Cu in CuBSe₂ by 2.9 Å, and another search could end elsewhere.", "The crystals have begun to react or mix, and the values include that. These atoms have lost at least half of their shortest bonds to their own crystal, and are bonded to the other: 2 Cu of CuBSe₂ (from Se to S)."]}, "run_times": ["structure search with the learned potential PET-MAD and D3 (248 atoms): 499 s on 16 vCPUs (AMD EPYC).", "r²SCAN+rVV10 potentials and edges of a bulk crystal in our DFT code, 2 runs (8 to 40 atoms): 9 to 16 s each on 16 vCPUs (AMD EPYC).", "HSE06 band edges of a bulk crystal in our DFT code (40 atoms): 16 s on 60 vCPUs (AMD EPYC).", "HSE06 band edges of a bulk crystal in our DFT code (8 atoms): 15 s on 16 vCPUs (AMD EPYC).", "r²SCAN+rVV10 relaxation of a slab in our DFT code, 5 runs (120 to 248 atoms): 47 to 1,609 s each on 16 vCPUs (AMD EPYC, Intel Xeon).", "r²SCAN+rVV10 single point of a slab in our DFT code, 5 runs (120 to 248 atoms): 74 to 662 s each on 16 vCPUs (Intel Xeon)."]}